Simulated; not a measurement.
{"material": "P4/mmm TaRu(101) on Pca2₁ Bi₂MoO₆(110)", "family": "metals on semiconductors and insulators", "design": {"substrate": "Bi2MoO6", "film": "TaRu", "fit": 1}, "method": "One abrupt interface between two stoichiometric slabs in vacuum, at 0 K, with the film strained to the substrate. Indices are on the axes of each space group's standard setting. Each crystal was relaxed beforehand in r²SCAN+rVV10 in VASP. The learned potential PET-MAD ranked its faces and endings, and with D3 chose the arrangement, and but for magnetic metals and some other magnets set the film's thinning and inner displacements and each slab's far face, which DFT holds as they are. r²SCAN+rVV10 in our DFT code (PAW, 480 eV, dipole correction) relaxed up to 6 Å on each side of the interface, and the same atoms of each slab alone, for up to three pairs of endings. The values are those of the pair with the highest work of separation less the cost of its two cuts, which is the potential's less what the bare slabs gain in DFT. Band edges are those of the unstrained bulk crystals in HSE06, plus any spin–orbit shift from r²SCAN in VASP, lined up by the atoms' potentials in each slab's middle, and followed to the interface along any field there.", "check_against_measurements": {"summary": "The barriers were compared with published measurements on 249 pairs, whatever face was measured and with a pair's two barriers related by its measured gap, and were 0.45 eV off for electrons and 0.53 for holes (root mean square), with the largest misses on wide gaps. Their differences between two substrates under one metal beat predicting none, though for electrons only narrowly without the gaps of over 5 eV, but those between two metals on one substrate didn't: they were 0.44 eV off against 0.38, though 70% of those measured at 0.2 eV or more had the right sign. The works were compared with those of 62 pairs, mostly from liquid drops on ceramics or glass and then raised by 28% (the median by which the solid metals' calculated surface energies exceed their liquids' measured surface tensions), and were 0.76 J/m² too high on average, most of all on nitrides, SiC and diamond, and their differences were worse than predicting none (1.04 against 0.54 J/m²). The dipole is unchecked. Where two metals' barriers were calculated to differ by 0.65 eV or more, the measured difference was typically a third of that, so a ranking of metals is the calculation's, and may not hold in real contacts. The 25 electron barriers that were calculated at 0.6 eV or less, with 1.5 eV or more for holes, were 0.5 eV too low on average. About a fifth of the library was added after this comparison: most of its magnets, ordered alloys and semimetals, every crystal of over 24 atoms, and those with Pr, Nd or a noble gas. Eleven electron barriers with those metals, seven of them Cr's, were then 0.77 eV off, or 0.43 without Cr on BN, which was 2.2 eV too low. Three more were stopped unfinished.", "properties": {"electron barrier": {"bar": "missed, with an error in a change of substrate of 0.63 eV, against a bar of 0.40 and 1.31 for predicting no change", "least_change_taken_as_resolved": "0.65 eV"}, "hole barrier": {"bar": "missed, with an error in a change of substrate of 0.80 eV, against a bar of 0.40 and 1.71 for predicting no change", "least_change_taken_as_resolved": "0.8 eV"}}, "failed": {"a barrier's change between two metals on one substrate": "an error of 0.44 eV, against a bar of 0.40 and 0.38 for predicting no change", "work of separation": "an error in a change of 1.04 J/m², against a bar of 0.45 and 0.54 for predicting no change"}}, "known_limit": "Against measurements of liquid metals on crystals with a gap, this method's works of separation did worse than predicting no change. They are those of ideal, clean faces, and can be many times the measured ones, above all on diamond, SiC and nitrides.", "warnings": ["Only those faces of Bi₂MoO₆ that have small cells were tried, so it may have one of lower energy.", "Nothing tests how far the two crystals would react in time, or whether this interface could be grown. Other faces, endings or oxygen contents can give very different values."], "caution": "Some of these results are doubtful; see the notes after them.", "substrate": {"formula": "Bi2MoO6", "space_group": "Pca2_1", "lattice_lengths_A": [5.474, 16.184, 5.473], "face": "(110)", "cells_in_the_ending": 1, "outer_planes_before_relaxing": "Bi₂O₃, O₃ at 0.9 Å, Mo₂O₃ at 1.1 Å, Bi₂O₂ at 2.0 Å", "on_the_relaxed_bare_face": "each element's outermost atom lies at a depth of 0.0 Å for O, 0.7 Å for Bi and 1.3 Å for Mo", "hse06_gap_eV": 3.05, "r2scan_rvv10_gap_without_spin_orbit_coupling_eV": 2.25, "spin_orbit_coupling_included": true, "bare_ionisation_energy_eV": 7.07, "bare_electron_affinity_eV": 4.03}, "film": {"formula": "TaRu", "space_group": "P4/mmm", "lattice_lengths_A": [3.042, 3.042, 3.378], "face": "(101)", "cells_in_the_ending": 1, "outer_planes_before_relaxing": "TaRu, TaRu at 2.3 Å", "on_the_relaxed_bare_face": "each element's outermost atom lies at a depth of 0.0 Å for Ta and 0.2 Å for Ru", "note": "The lattice lengths are the unstrained crystal's, and the bare levels the strained film's.", "bare_work_function_eV": 4.7}, "fit": "7 cells of TaRu(101) on 1 of Bi₂MoO₆(110), with [1-1-1] along [001], in 93.5 Å² and 228 atoms; the film is strained by +1.4% and −4.8% in the plane and +1.8% along its normal", "values": {"electron_barrier_eV": 0.1, "hole_barrier_eV": 2.94, "work_of_separation_J_per_m2": 2.67, "shortest_distance_across_A": 1.86, "interface_dipole_eV": 0.57}, "standard_errors": {"work_of_separation_J_per_m2": 0.02, "electron_barrier_eV": 0.2, "hole_barrier_eV": 0.2, "interface_dipole_eV": 0.21, "shortest_distance_across_A": 0.02}, "definitions": {"electron_barrier_eV": "The substrate's conduction edge less the Fermi level.", "hole_barrier_eV": "The Fermi level less the substrate's valence edge.", "work_of_separation_J_per_m2": "The energy to part the interface into two relaxed slabs, with the film still strained.", "shortest_distance_across_A": "The shortest distance between an atom of the substrate and one of the film.", "interface_dipole_eV": "How far joining raises the film's levels against the substrate's, from where a common vacuum level puts them.", "standard_errors": "Rough allowances for tied endings, a field in a slab, charge in r²SCAN's bands or a semimetal's gap on the k-mesh. They aren't statistical, and leave out the method's own error."}, "search": ["the learned potential PET-MAD, with D3's dispersion, relaxed 64 placings of 2 pairs of endings, and has a work of separation of 2.89 J/m² for this one", "Bi₂MoO₆ ends, before relaxing and in one cell of its face, in Bi₂O₃, O₃ at 0.9 Å, Mo₂O₃ at 1.1 Å, Bi₂O₂ at 2.0 Å", "TaRu ends, before relaxing and in one cell of its face, in TaRu, TaRu at 2.3 Å"], "other_endings": ["in the same DFT with Bi₂MoO₆ ending in O₂, Bi₂O at 0.7 Å, Mo₂O₅ at 1.6 Å, O at 1.9 Å (the cut goes through a plane of Bi₂O₃, and leaves it partly filled, with O₂), which ranks 0.05 J/m² behind: electron barrier 0.11 eV, hole barrier 2.93 eV, dipole +0.47 eV and work of separation 2.63 J/m², with a bare ionisation energy of 7.16 eV for Bi₂MoO₆ and Ta–O nearest across (its joined cell's furthest atom, of O, moved 2.14 Å; less sure, for charge in r²SCAN's own bands, a rearranged joined cell and the start of a reaction or of mixing)", "another pair of endings ties with the first, in this ranking or in the potential's alone, so its values could have come first"], "bonding": "shortest distance across 1.86 Å (Ta–O, the film's atom first); contacts within 1.17 times their covalent radii and 0.7 Å of both atoms' shortest: Ta–O 12.8 per nm² at 1.86–2.19 Å, Ru–O 5.3 per nm² at 2.11–2.25 Å, Ru–Bi 2.1 per nm² at 2.58–2.74 Å", "structure": {"cell_A": [[5.473, 0.0, 0.0], [0.0, 17.085, 0.0], [0.0, 0.0, 48.0]], "symbols": "O Bi O O Bi O O O O Mo Mo O O Bi O Bi O O O O Bi O Bi O O Mo Mo O O O O Bi O O Bi O O Bi O O Bi O O O O Mo Mo O O Bi O Bi O O O O Bi O Bi O O Mo Mo O O O O Bi O O Bi O O Bi O O Bi O O O O Mo Mo O O Bi O Bi O O O O Bi O Bi O O Mo Mo O O O O Bi O O Bi O O Bi O O Bi O O O O Mo Mo O O Bi O Bi O O O O Bi O Bi O O Mo Mo O O O O Bi O O Bi O Ta Ru Ta Ru Ta Ru Ta Ru Ta Ru Ta Ru Ta Ru Ta Ru Ta Ru Ta Ru Ta Ru Ta Ru Ta Ru Ta Ru Ta Ru Ta Ru Ta Ru Ta Ru Ta Ru Ta Ru Ta Ru Ta Ru Ta Ru Ta Ru Ta Ru Ta Ru Ta Ru Ta Ru Ta Ru Ta Ru Ta Ru Ta Ru Ta Ru Ta Ru Ta Ru Ta Ru Ta Ru Ta Ru Ta Ru Ta Ru Ta Ru Ta Ru", "substrate_atoms": 144, "positions_from_the_learned_potential_A": [[3.95, 1.25, 7.53], [2.6, 7.65, 7.78], [0.7, 9.06, 7.19], [3.9, 10.59, 7.69], [2.86, 15.9, 7.85], [0.78, 16.94, 8.23], [4.26, 14.31, 8.48], [1.36, 6.09, 8.42], [1.61, 14.32, 8.57], [5.38, 1.45, 8.49], [5.33, 9.98, 8.45], [3.96, 6.14, 8.64], [0.59, 2.97, 8.0], [2.7, 4.42, 9.16], [0.62, 11.4, 9.25], [2.9, 12.71, 9.35], [1.98, 8.91, 9.44], [1.85, 1.68, 9.91], [4.66, 8.85, 9.69], [4.66, 1.55, 10.16], [0.11, 15.01, 10.02], [3.3, 16.39, 9.89], [5.4, 6.49, 10.24], [3.24, 7.25, 11.09], [1.55, 4.79, 10.94], [2.8, 0.76, 11.03], [2.84, 9.03, 11.06], [4.36, 13.39, 11.02], [4.23, 4.69, 10.97], [1.62, 13.36, 11.11], [3.43, 10.75, 11.14], [0.11, 11.79, 11.87], [1.58, 17.01, 11.99], [3.25, 2.13, 12.15], [5.46, 3.14, 12.05], [1.46, 9.11, 12.15], [4.28, 16.8, 12.51], [2.75, 5.55, 12.67], [0.51, 6.68, 12.76], [4.2, 8.82, 12.78], [2.81, 14.09, 12.87], [0.6, 14.98, 13.39], [4.35, 12.48, 13.62], [1.55, 3.98, 13.63], [1.61, 12.45, 13.7], [0.1, 16.74, 13.71], [0.1, 8.21, 13.72], [4.28, 3.95, 13.73], [0.51, 1.45, 13.88], [2.75, 2.34, 14.45], [0.6, 9.81, 14.53], [2.81, 10.82, 14.65], [2.03, 7.6, 14.66], [2.03, 16.65, 14.83], [4.77, 7.45, 15.11], [4.77, 16.5, 15.28], [0.08, 13.28, 15.28], [3.34, 14.29, 15.41], [0.02, 4.67, 15.48], [3.25, 5.56, 16.06], [1.55, 3.07, 16.21], [2.84, 15.89, 16.22], [2.84, 7.36, 16.22], [4.35, 11.65, 16.24], [4.28, 3.03, 16.31], [1.61, 11.63, 16.31], [3.34, 9.12, 16.55], [0.08, 10.01, 17.07], [1.47, 15.28, 17.15], [3.25, 0.34, 17.18], [0.02, 1.39, 17.26], [1.47, 7.28, 17.33], [4.2, 15.07, 17.79], [2.75, 3.87, 17.86], [0.51, 4.92, 17.94], [4.2, 7.06, 17.97], [2.81, 12.34, 18.06], [0.6, 13.22, 18.57], [4.35, 10.72, 18.81], [1.55, 2.23, 18.82], [1.61, 10.7, 18.89], [0.1, 14.98, 18.9], [0.1, 6.46, 18.9], [4.28, 2.2, 18.91], [0.51, 16.78, 19.07], [2.75, 0.59, 19.64], [0.6, 8.05, 19.71], [2.81, 9.07, 19.84], [2.03, 5.85, 19.84], [2.03, 14.9, 20.01], [4.77, 5.7, 20.29], [4.77, 14.74, 20.46], [0.08, 11.52, 20.47], [3.34, 12.54, 20.59], [0.02, 2.92, 20.67], [3.25, 3.81, 21.24], [1.55, 1.31, 21.4], [2.84, 14.14, 21.4], [2.84, 5.61, 21.41], [4.35, 9.9, 21.42], [4.28, 1.28, 21.49], [1.61, 9.87, 21.5], [3.34, 7.37, 21.73], [0.08, 8.21, 22.14], [1.53, 13.48, 22.42], [3.22, 15.67, 22.42], [5.41, 16.63, 22.4], [1.58, 5.45, 22.65], [4.26, 13.3, 22.88], [2.84, 1.97, 23.03], [0.26, 3.12, 23.37], [4.58, 5.9, 23.42], [2.86, 10.61, 23.15], [0.52, 11.4, 23.88], [4.35, 9.01, 24.06], [1.52, 0.44, 23.96], [1.67, 8.83, 24.0], [0.06, 13.19, 24.12], [0.21, 4.7, 24.18], [4.28, 0.43, 24.11], [0.41, 15.06, 24.17], [2.48, 15.74, 24.8], [1.67, 5.0, 25.31], [3.07, 7.44, 24.92], [2.4, 2.48, 25.89], [1.67, 13.34, 25.56], [4.47, 4.31, 25.53], [4.37, 12.93, 25.53], [0.44, 9.89, 25.61], [2.5, 10.88, 25.53], [0.18, 1.23, 25.66], [4.06, 2.94, 27.96], [1.19, 16.55, 26.42], [2.83, 12.3, 26.62], [2.89, 3.98, 26.59], [4.3, 10.87, 27.19], [4.07, 0.39, 27.03], [2.67, 8.49, 26.83], [3.04, 5.81, 27.78], [0.05, 7.07, 27.14], [1.28, 11.64, 27.82], [2.51, 13.99, 28.03], [4.97, 15.23, 27.08], [1.4, 3.93, 28.03], [1.79, 12.47, 40.81], [2.95, 10.04, 40.6], [3.76, 11.25, 38.49], [0.98, 11.26, 38.59], [2.2, 12.21, 36.19], [3.38, 9.77, 36.19], [4.64, 10.82, 33.92], [1.89, 10.76, 33.77], [2.84, 11.92, 31.56], [3.9, 9.49, 31.61], [4.71, 10.64, 28.99], [2.12, 10.59, 29.52], [0.23, 10.03, 40.81], [1.39, 7.6, 40.6], [2.2, 8.8, 38.49], [4.89, 8.82, 38.59], [0.64, 9.77, 36.19], [1.81, 7.33, 36.19], [2.92, 8.4, 33.92], [0.22, 8.34, 33.81], [1.15, 9.49, 31.55], [2.24, 7.05, 31.58], [3.02, 8.22, 28.65], [0.33, 8.26, 29.52], [4.14, 7.59, 40.81], [5.3, 5.16, 40.6], [0.64, 6.36, 38.49], [3.33, 6.38, 38.59], [4.55, 7.33, 36.19], [0.25, 4.89, 36.19], [1.18, 5.93, 33.85], [3.9, 6.01, 33.99], [4.92, 7.05, 31.58], [0.78, 4.55, 31.53], [1.56, 5.78, 29.19], [4.32, 5.73, 29.57], [1.01, 2.7, 40.81], [2.17, 0.28, 40.6], [2.98, 1.48, 38.49], [0.2, 1.5, 38.59], [1.42, 2.45, 36.19], [2.6, 0.0, 36.19], [3.55, 1.03, 33.89], [0.78, 1.15, 34.04], [1.99, 2.1, 31.72], [3.29, 16.73, 31.54], [4.02, 0.81, 28.88], [1.29, 0.87, 29.63], [2.57, 5.14, 40.81], [3.73, 2.72, 40.6], [4.54, 3.92, 38.49], [1.77, 3.94, 38.59], [2.99, 4.89, 36.19], [4.16, 2.45, 36.19], [5.05, 3.5, 33.85], [2.31, 3.59, 34.02], [3.45, 4.58, 31.71], [4.72, 2.11, 31.56], [0.03, 3.27, 29.31], [2.79, 3.29, 29.63], [4.92, 0.26, 40.81], [0.61, 14.92, 40.6], [1.42, 16.13, 38.49], [4.11, 16.14, 38.59], [5.33, 0.0, 36.19], [1.03, 14.65, 36.19], [2.17, 15.67, 33.89], [4.87, 15.7, 33.97], [0.51, 16.82, 31.77], [1.77, 14.29, 31.47], [2.42, 15.59, 29.32], [5.22, 15.55, 29.64], [3.35, 14.91, 40.81], [4.52, 12.48, 40.6], [5.33, 13.69, 38.49], [2.55, 13.7, 38.59], [3.77, 14.65, 36.19], [4.94, 12.21, 36.19], [0.75, 13.27, 33.93], [3.47, 13.18, 33.82], [4.45, 14.37, 31.72], [0.1, 11.92, 31.53], [0.89, 13.12, 29.18], [3.79, 13.07, 29.48]], "relaxed_positions_A": [[3.95, 1.25, 7.53], [2.6, 7.65, 7.78], [0.7, 9.06, 7.19], [3.9, 10.59, 7.69], [2.86, 15.9, 7.85], [0.78, 16.94, 8.23], [4.26, 14.31, 8.48], [1.36, 6.09, 8.42], [1.61, 14.32, 8.57], [5.38, 1.45, 8.49], [5.33, 9.98, 8.45], [3.96, 6.14, 8.64], [0.59, 2.97, 8.0], [2.7, 4.42, 9.16], [0.62, 11.4, 9.25], [2.9, 12.71, 9.35], [1.98, 8.91, 9.44], [1.85, 1.68, 9.91], [4.66, 8.85, 9.69], [4.66, 1.55, 10.16], [0.11, 15.01, 10.02], [3.3, 16.39, 9.89], [5.4, 6.49, 10.24], [3.24, 7.25, 11.09], [1.55, 4.79, 10.94], [2.8, 0.76, 11.03], [2.84, 9.03, 11.06], [4.36, 13.39, 11.02], [4.23, 4.69, 10.97], [1.62, 13.36, 11.11], [3.43, 10.75, 11.14], [0.11, 11.79, 11.87], [1.58, 17.01, 11.99], [3.25, 2.13, 12.15], [5.46, 3.14, 12.05], [1.46, 9.11, 12.15], [4.28, 16.8, 12.51], [2.75, 5.55, 12.67], [0.51, 6.68, 12.76], [4.2, 8.82, 12.78], [2.81, 14.09, 12.87], [0.6, 14.98, 13.39], [4.35, 12.48, 13.62], [1.55, 3.98, 13.63], [1.61, 12.45, 13.7], [0.1, 16.74, 13.71], [0.1, 8.21, 13.72], [4.28, 3.95, 13.73], [0.51, 1.45, 13.88], [2.75, 2.34, 14.45], [0.6, 9.81, 14.53], [2.81, 10.82, 14.65], [2.03, 7.6, 14.66], [2.03, 16.65, 14.83], [4.77, 7.45, 15.11], [4.77, 16.5, 15.28], [0.08, 13.28, 15.28], [3.34, 14.29, 15.41], [0.02, 4.67, 15.48], [3.25, 5.56, 16.06], [1.55, 3.07, 16.21], [2.84, 15.89, 16.22], [2.84, 7.36, 16.22], [4.35, 11.65, 16.24], [4.28, 3.03, 16.31], [1.61, 11.63, 16.31], [3.34, 9.12, 16.55], [0.08, 10.01, 17.07], [1.47, 15.28, 17.15], [3.25, 0.34, 17.18], [0.02, 1.39, 17.26], [1.47, 7.28, 17.33], [4.2, 15.07, 17.79], [2.75, 3.87, 17.86], [0.51, 4.92, 17.94], [4.2, 7.06, 17.97], [2.81, 12.34, 18.06], [0.6, 13.22, 18.57], [4.35, 10.72, 18.81], [1.55, 2.23, 18.82], [1.61, 10.7, 18.89], [0.1, 14.98, 18.9], [0.1, 6.46, 18.9], [4.28, 2.2, 18.91], [0.51, 16.78, 19.07], [2.75, 0.59, 19.64], [0.6, 8.05, 19.71], [2.81, 9.07, 19.84], [2.03, 5.85, 19.84], [2.03, 14.9, 20.01], [4.77, 5.7, 20.29], [4.77, 14.74, 20.46], [0.08, 11.52, 20.47], [3.34, 12.54, 20.59], [0.02, 2.92, 20.67], [3.25, 3.81, 21.24], [1.55, 1.31, 21.4], [2.84, 14.14, 21.4], [2.84, 5.61, 21.41], [4.35, 9.9, 21.42], [4.28, 1.28, 21.49], [1.61, 9.87, 21.5], [3.34, 7.37, 21.73], [0.1, 8.25, 22.17], [1.49, 13.52, 22.42], [3.18, 15.75, 22.34], [5.38, 16.61, 22.39], [1.47, 5.43, 22.58], [4.2, 13.42, 22.85], [2.85, 2.01, 23.02], [0.31, 3.05, 23.35], [4.45, 5.78, 23.38], [2.87, 10.63, 23.2], [0.41, 11.41, 23.8], [4.34, 8.99, 24.02], [1.5, 0.48, 23.91], [1.67, 8.84, 23.98], [0.02, 13.21, 24.11], [0.28, 4.7, 24.03], [4.25, 0.43, 24.08], [0.39, 15.11, 24.16], [2.48, 15.81, 24.72], [1.75, 4.92, 25.25], [3.12, 7.43, 24.95], [2.39, 2.4, 25.89], [1.45, 13.27, 25.62], [4.55, 4.21, 25.48], [4.22, 13.0, 25.45], [0.44, 9.95, 25.57], [2.44, 10.89, 25.45], [0.2, 1.33, 25.59], [4.11, 2.84, 27.92], [1.23, 16.63, 26.38], [2.79, 12.34, 26.65], [2.96, 3.99, 26.4], [4.27, 10.96, 27.1], [4.07, 0.35, 26.95], [2.9, 8.48, 26.89], [3.12, 5.62, 27.57], [0.19, 7.02, 26.99], [1.22, 11.49, 27.84], [2.65, 14.06, 27.9], [5.03, 15.29, 26.92], [1.45, 3.91, 27.98], [2.08, 12.41, 40.71], [3.24, 9.98, 40.49], [4.05, 11.18, 38.38], [1.28, 11.2, 38.48], [2.5, 12.15, 36.08], [3.67, 9.71, 36.08], [4.8, 10.84, 33.8], [2.05, 10.78, 33.7], [2.98, 11.99, 31.48], [4.06, 9.53, 31.5], [4.92, 10.76, 28.87], [2.3, 10.63, 29.45], [0.52, 9.96, 40.71], [1.68, 7.54, 40.49], [2.49, 8.74, 38.38], [5.18, 8.76, 38.48], [0.93, 9.71, 36.08], [2.11, 7.27, 36.08], [3.19, 8.38, 33.81], [0.46, 8.35, 33.71], [1.31, 9.56, 31.48], [2.41, 7.09, 31.46], [3.18, 8.35, 28.72], [0.47, 8.3, 29.4], [4.43, 7.52, 40.71], [5.59, 5.1, 40.49], [0.93, 6.3, 38.38], [3.62, 6.32, 38.48], [4.84, 7.27, 36.08], [0.54, 4.82, 36.08], [1.55, 5.95, 33.81], [4.31, 5.92, 33.72], [5.12, 7.11, 31.47], [0.81, 4.65, 31.49], [1.68, 5.8, 29.01], [4.42, 5.79, 29.4], [1.3, 2.64, 40.71], [2.46, 0.22, 40.49], [3.27, 1.42, 38.38], [0.49, 1.44, 38.48], [1.71, 2.38, 36.08], [2.89, -0.06, 36.08], [3.68, 0.99, 33.77], [0.93, 1.13, 33.94], [1.95, 2.09, 31.58], [3.35, 16.8, 31.39], [4.04, 0.85, 28.79], [1.26, 0.91, 29.48], [2.86, 5.08, 40.71], [4.03, 2.66, 40.49], [4.84, 3.86, 38.38], [2.06, 3.88, 38.48], [3.28, 4.82, 36.08], [4.45, 2.38, 36.08], [5.35, 3.49, 33.8], [2.63, 3.5, 33.8], [3.49, 4.63, 31.52], [4.68, 2.21, 31.53], [0.06, 3.34, 29.25], [2.8, 3.32, 29.5], [5.21, 0.2, 40.71], [0.9, 14.86, 40.49], [1.71, 16.07, 38.38], [4.4, 16.08, 38.48], [5.62, -0.06, 36.08], [1.32, 14.59, 36.08], [2.22, 15.68, 33.75], [4.93, 15.75, 33.93], [0.57, 16.83, 31.65], [1.86, 14.34, 31.36], [2.43, 15.62, 29.19], [5.26, 15.58, 29.48], [3.64, 14.85, 40.71], [4.81, 12.42, 40.49], [5.62, 13.62, 38.38], [2.84, 13.64, 38.48], [4.06, 14.59, 36.08], [5.23, 12.15, 36.08], [0.86, 13.3, 33.78], [3.57, 13.22, 33.77], [4.55, 14.46, 31.64], [0.22, 11.97, 31.42], [1.03, 13.16, 29.07], [3.89, 13.14, 29.38]], "largest_force_eV_per_A": 0.076}, "notes_on_the_results": {"warnings": ["The Fermi level has reached r²SCAN's own conduction band, whose carriers hold it back, so the barriers are less sure. The edges are read just behind the relaxed atoms.", "The joined cell has rearranged, moving an atom of O in Bi₂MoO₆ by 2.9 Å, and another search could end elsewhere.", "The crystals have begun to react or mix, and the values include that. These atoms have lost at least half of their shortest bonds to their own crystal, and are bonded to the other: 2 O of Bi₂MoO₆ (from Bi to Ta) and 1 Bi of Bi₂MoO₆ (from O to Ru)."]}, "run_times": ["structure search with the learned potential PET-MAD and D3 (228 atoms): 821 s on 16 vCPUs (Intel Xeon).", "r²SCAN+rVV10 potentials and edges of a bulk crystal in our DFT code (36 atoms): 11 s on 16 vCPUs (AMD EPYC).", "HSE06 band edges of a bulk crystal in our DFT code (36 atoms): 47 s on 60 vCPUs (AMD EPYC).", "r²SCAN+rVV10 relaxation of a slab in our DFT code, 8 runs (84 to 228 atoms): 201 to 3,939 s each on 16 vCPUs (AMD EPYC).", "r²SCAN+rVV10 single point of a slab in our DFT code, 2 runs (228 atoms): 301 to 1,257 s each on 60 vCPUs (AMD EPYC, Intel Xeon).", "r²SCAN+rVV10 single point of a slab in our DFT code, 3 runs (84 to 144 atoms): 76 to 152 s each on 16 vCPUs (AMD EPYC)."]}